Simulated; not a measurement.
{"formula": "Ba20Ga5Ir7O44", "space_group": "Pm", "property": "effective masses", "method": {"name": "r²SCAN without spin–orbit coupling or phonons, as the bare bands' conductivity masses, averaged over each edge's carriers at 300 K", "program": "The DFT code and BoltzTraP2 26.3.1"}, "notes": ["A carrier's mass is the harmonic mean over directions.", "The distance to the next band is the least at one k-point, among the states within 0.1 eV of the edge.", "The masses are averaged over magnetic domains.", "Spin–orbit coupling on its heavy atoms can change the masses markedly.", "The moments are held in their order, which a real crystal may have lost at 300 K. Another order, even of nearly the same energy, can halve or double a heavy mass.", "Values are capped at 50 mₑ. A heavier mass is only rough, and the interpolation's noise can make it far too light.", "The remaining notes are on the crystal's structure and ground state.", "The ground state's band edges weren't searched for again with spin–orbit coupling, so its gap with that may be too wide. The ground state's two gaps alone don't show whether spin–orbit coupling has inverted the bands.", "The magnetic orders were compared without spin–orbit coupling, which is strong on Ir, and can change which is lowest.", "r²SCAN can choose the wrong magnetic order, or give one to a crystal that really has none."], "caution": "Some of these results are doubtful; see the notes after them.", "values": {"electron_mass_mₑ": "over 50", "electron_masses_by_direction_mₑ": {"along b": 42, "along a": "over 50", "along c": "over 50"}, "electron_density_of_states_mass_mₑ": 9.3, "effective_density_of_conduction_states_at_300_K_per_cm3": 7.2e+20, "distance_to_the_next_conduction_band_of_its_spin_eV": 0.01, "hole_mass_mₑ": 6.2, "hole_masses_by_direction_mₑ": {"along b": 2.3, "along a": 25, "along c": "over 50"}, "hole_density_of_states_mass_mₑ": 4.9, "effective_density_of_valence_states_at_300_K_per_cm3": 2.7e+20, "distance_to_the_next_valence_band_of_its_spin_eV": 0.0}, "structure": {"cell": {"a": 11.176, "b": 5.791, "c": 18.864, "beta": 90.23}, "sites": [["Ba", "1a", 0, 0, 0], ["Ba", "1a", 0.0658, 0, 0.7327], ["Ba", "1a", 0.1462, 0, 0.1969], ["Ba", "1a", 0.2253, 0, 0.5317], ["Ba", "1a", 0.3546, 0, 0.0321], ["Ba", "1a", 0.4335, 0, 0.6958], ["Ba", "1a", 0.5103, 0, 0.2467], ["Ba", "1a", 0.585, 0, 0.5011], ["Ba", "1a", 0.671, 0, 0.9223], ["Ba", "1a", 0.9073, 0, 0.4177], ["Ba", "1b", 0.0091, 0.5, 0.599], ["Ba", "1b", 0.0824, 0.5, 0.3414], ["Ba", "1b", 0.174, 0.5, 0.9221], ["Ba", "1b", 0.4088, 0.5, 0.4214], ["Ba", "1b", 0.4944, 0.5, 0.8427], ["Ba", "1b", 0.5707, 0.5, 0.096], ["Ba", "1b", 0.6497, 0.5, 0.6424], ["Ba", "1b", 0.7262, 0.5, 0.3088], ["Ba", "1b", 0.8575, 0.5, 0.8065], ["Ba", "1b", 0.9355, 0.5, 0.1442], ["Ga", "1a", 0.2761, 0, 0.3595], ["Ga", "1a", 0.3031, 0, 0.8587], ["Ga", "1a", 0.8439, 0, 0.5989], ["Ga", "1b", 0.7751, 0.5, 0.4818], ["Ga", "1b", 0.8066, 0.5, 0.9804], ["Ir", "1a", 0.7475, 0, 0.7362], ["Ir", "1a", 0.7485, 0, 0.1083], ["Ir", "1a", 0.827, 0, 0.2328], ["Ir", "1b", 0.2486, 0.5, 0.7306], ["Ir", "1b", 0.2546, 0.5, 0.1074], ["Ir", "1b", 0.3304, 0.5, 0.6071], ["Ir", "1b", 0.3334, 0.5, 0.2317], ["O", "1a", 0.006, 0, 0.5792], ["O", "1a", 0.129, 0, 0.3994], ["O", "1a", 0.1826, 0, 0.9216], ["O", "1a", 0.4052, 0, 0.4168], ["O", "1a", 0.4518, 0, 0.8982], ["O", "1a", 0.5882, 0, 0.0676], ["O", "1a", 0.6584, 0, 0.6466], ["O", "1a", 0.7277, 0, 0.3195], ["O", "1a", 0.8523, 0, 0.818], ["O", "1a", 0.9254, 0, 0.1407], ["O", "1b", 0.0823, 0.5, 0.7619], ["O", "1b", 0.1562, 0.5, 0.1995], ["O", "1b", 0.2302, 0.5, 0.5206], ["O", "1b", 0.3541, 0.5, 0.0204], ["O", "1b", 0.4273, 0.5, 0.701], ["O", "1b", 0.4944, 0.5, 0.2708], ["O", "1b", 0.6288, 0.5, 0.4392], ["O", "1b", 0.6784, 0.5, 0.9221], ["O", "1b", 0.9007, 0.5, 0.4213], ["O", "1b", 0.9525, 0.5, 0.9391], ["O", "2c", 0.1507, 0.2667, 0.07], ["O", "2c", 0.2158, 0.2684, 0.6532], ["O", "2c", 0.2836, 0.2601, 0.303], ["O", "2c", 0.2921, 0.2629, 0.8041], ["O", "2c", 0.3708, 0.2688, 0.1544], ["O", "2c", 0.4336, 0.2666, 0.5701], ["O", "2c", 0.6489, 0.2361, 0.773], ["O", "2c", 0.7109, 0.2307, 0.1856], ["O", "2c", 0.7856, 0.2437, 0.5393], ["O", "2c", 0.7984, 0.2397, 0.0366], ["O", "2c", 0.8529, 0.2251, 0.6865], ["O", "2c", 0.9306, 0.2334, 0.2705]], "relaxed_in": "r²SCAN", "starting_structure": "a guess, made by putting other elements into another crystal's structure, and relaxing or resizing it with learned potentials"}, "ground_state": {"method": "r²SCAN", "program": "dft", "energy_above_hull_meV_per_atom": 0, "magnetic_order": "antiferromagnetic"}, "notes_on_the_results": {"notes": ["Electrons: 42.4 mₑ along b, 73 along a and 580 along c, with a harmonic mean of 77. Their density-of-states mass, with all bands and valleys, is 9.34 mₑ. At the edge's own wavevector, the next band of its spin lies 0.03 eV higher. Among the states within 0.1 eV of the edge, that vertical distance falls to about 0.01 eV.", "Holes: 2.32 mₑ along b, 24.9 along a and 74 along c, with a harmonic mean of 6.20. Their density-of-states mass, with all bands and valleys, is 4.93 mₑ. At the edge's own wavevector, the next band of its spin lies 0.05 eV lower. Among the states within 0.1 eV of the edge, that vertical distance falls to zero.", "The magnetic cell is twice as large as the crystal's primitive cell. That folds the bands, so the next band can be the same one, brought from another wavevector.", "The remaining notes are on the crystal's structure and ground state.", "Without a U, the gap in r²SCAN of a compound with moments on an open d shell can be several times too narrow."], "on_the_method": {"known_error": "We have no test on magnets or on bands as narrow as its electrons' and holes', whose masses depend strongly on the functional, and whose real carriers often hop as small polarons."}}, "run_times": {"this_property": ["r²SCAN single point with band energies, 11 runs (152 atoms, 36 k-points, spin-polarised): from 15 min (bands at 13 k-points) to 53 min (bands at 80 k-points) on 16 vCPUs, summing to 5.4 h.", "BoltzTraP2, band interpolation and Boltzmann transport (152 atoms, 60 bands, 92 irreducible k-points): 5 s on 4 vCPUs (AMD EPYC).", "Together these used 87 vCPU-hours."]}}